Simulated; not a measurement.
{"material": "P-3m1 CaMg₂N₂(0001) on Fm-3m SrO(100)", "family": "junctions of semiconductors and insulators", "design": {"substrate": "SrO", "film": "CaMg2N2", "fit": 1}, "method": "One abrupt interface between two stoichiometric slabs in vacuum, at 0 K, with the film strained to the substrate. Indices are on the axes of each space group's standard setting. Each crystal was relaxed beforehand in r²SCAN+rVV10 in VASP. The learned potential PET-MAD ranked its faces and endings, and with D3 chose the arrangement, and but for magnetic metals and some other magnets set the film's thinning and inner displacements and each slab's far face, which DFT holds as they are. r²SCAN+rVV10 in our DFT code (PAW, 480 eV, dipole correction) relaxed up to 6 Å on each side of the interface, and the same atoms of each slab alone, for up to three pairs of endings. The values are those of the pair with the highest work of separation less the cost of its two cuts, which is the potential's less what the bare slabs gain in DFT. Band edges are those of the unstrained bulk crystals in HSE06, plus any spin–orbit shift from r²SCAN in VASP, lined up by the atoms' potentials in each slab's middle, and followed to the interface along any field there.", "check_against_measurements": {"summary": "The valence offsets were compared with published measurements on 103 pairs, whatever face was measured, and the conduction offsets on 40, many of them derived from measured gaps. They were 0.91 and 0.93 eV off (root mean square). Half of the valence offsets were within 0.38 eV, but 19 missed by over 1 eV, and the worst by 3.9 eV. Sorted afterwards, those with a face that is said to be made neutral by a partly filled plane, or with a warning of a field, did no better than predicting no change, and those with a gap of over 6 eV were about 1.2 eV off. The work and the dipole are unchecked. About a fifth of the library was added after this comparison: most of its magnets, ordered alloys and semimetals, every crystal of over 24 atoms, and those with Pr, Nd or a noble gas.", "properties": {"valence offset": {"bar": "missed, with a mean error in a change of 0.92 eV, against a bar of 0.35 and 1.76 for predicting no change", "least_change_taken_as_resolved": "0.95 eV"}, "conduction offset": {"bar": "missed, with a mean error in a change of 0.70 eV, against a bar of 0.35 and 1.42 for predicting no change", "least_change_taken_as_resolved": "0.95 eV"}}}, "known_limit": "Our DFT code often warns that a k-mesh, which is shifted off Γ, lacks the crystal's symmetry. For 107 bulk crystals with that warning, the HSE06 gaps were within 0.1 eV of VASP's. Its effect on the slabs is untested.", "warnings": ["Nothing tests how far the two crystals would react in time, or whether this interface could be grown. Other faces, endings or oxygen contents can give very different values."], "caution": "Some of these results are doubtful; see the notes after them.", "substrate": {"formula": "SrO", "space_group": "Fm-3m", "lattice_lengths_A": [5.149, 5.149, 5.149], "face": "(100)", "cells_in_the_ending": 1, "outer_planes_before_relaxing": "SrO, SrO at 2.6 Å", "on_the_relaxed_bare_face": "each element's outermost atom lies at a depth of 0.0 Å for Sr and 0.1 Å for O", "hse06_gap_eV": 4.77, "r2scan_rvv10_gap_without_spin_orbit_coupling_eV": 3.75, "spin_orbit_coupling_included": true, "bare_ionisation_energy_eV": 4.81, "bare_electron_affinity_eV": 0.03}, "film": {"formula": "CaMg2N2", "space_group": "P-3m1", "lattice_lengths_A": [3.523, 3.523, 6.041], "face": "(0001)", "cells_in_the_ending": 1, "outer_planes_before_relaxing": "Mg, N at 0.6 Å, Ca at 2.2 Å", "on_the_relaxed_bare_face": "each element's outermost atom lies at a depth of 0.0 Å for Mg, 0.6 Å for N and 2.2 Å for Ca", "note": "The lattice lengths are the unstrained crystal's, and the bare levels the strained film's.", "hse06_gap_eV": 3.31, "r2scan_rvv10_gap_without_spin_orbit_coupling_eV": 2.78, "spin_orbit_coupling_included": false, "bare_ionisation_energy_eV": 3.92, "bare_electron_affinity_eV": 0.61}, "fit": "6 cells of CaMg₂N₂(0001) on 5 of SrO(100), with [11-20] along [011], in 66.3 Å² and 160 atoms; the film is strained by +3.3% and −0.6% in the plane and −0.7% along its normal", "values": {"valence_offset_eV": 2.27, "conduction_offset_eV": 0.8, "work_of_separation_J_per_m2": 0.6, "shortest_distance_across_A": 2.01, "interface_dipole_eV": 1.38, "alignment": "staggered (type II), with the lower conduction edge in SrO and the higher valence edge in CaMg₂N₂"}, "standard_errors": {}, "definitions": {"valence_offset_eV": "The film's valence edge less the substrate's.", "conduction_offset_eV": "The film's conduction edge less the substrate's.", "work_of_separation_J_per_m2": "The energy to part the interface into two relaxed slabs, with the film still strained.", "shortest_distance_across_A": "The shortest distance between an atom of the substrate and one of the film.", "interface_dipole_eV": "How far joining raises the film's levels against the substrate's, from where a common vacuum level puts them."}, "search": ["the learned potential PET-MAD, with D3's dispersion, relaxed 32 placings, and has a work of separation of 0.77 J/m² for this one", "SrO ends, before relaxing and in one cell of its face, in SrO, SrO at 2.6 Å", "CaMg₂N₂ ends, before relaxing and in one cell of its face, in Mg, N at 0.6 Å, Ca at 2.2 Å"], "other_endings": [], "bonding": "shortest distance across 2.01 Å (Mg–O, the film's atom first); contacts within 1.17 times their covalent radii and 0.7 Å of both atoms' shortest: Mg–O 7.5 per nm² at 2.01–2.30 Å, N–Sr 6.0 per nm² at 2.68–2.95 Å, Mg–Sr 4.5 per nm² at 2.92–2.95 Å", "structure": {"cell_A": [[3.641, 0.0, 0.0], [0.0, 18.204, 0.0], [0.0, 0.0, 48.0]], "symbols": "Sr O Sr O Sr O Sr O Sr O Sr O Sr O Sr O Sr O Sr O Sr O Sr O Sr O Sr O Sr O Sr O Sr O Sr O Sr O Sr O Sr O Sr O Sr O Sr O Sr O Sr O Sr O Sr O Sr O Sr O Sr O Sr O Sr O Sr O Sr O Mg N Ca N Mg Mg N Ca N Mg Mg N Ca N Mg Mg N Ca N Mg Mg N Ca N Mg Mg N Ca N Mg Mg N Ca N Mg Mg N Ca N Mg Mg N Ca N Mg Mg N Ca N Mg Mg N Ca N Mg Mg N Ca N Mg Mg N Ca N Mg Mg N Ca N Mg Mg N Ca N Mg Mg N Ca N Mg Mg N Ca N Mg Mg N Ca N Mg", "substrate_atoms": 70, "positions_from_the_learned_potential_A": [[3.64, 0.0, 6.98], [1.82, 1.82, 7.05], [1.82, 1.82, 9.53], [3.64, 0.0, 9.53], [0.0, 0.0, 12.11], [1.82, 1.82, 12.11], [1.82, 1.82, 14.69], [0.0, 0.0, 14.69], [0.0, 0.0, 17.26], [1.82, 1.82, 17.26], [1.81, 1.81, 19.81], [0.0, 0.01, 19.86], [3.62, 0.1, 22.51], [1.87, 1.83, 22.36], [3.64, 3.64, 6.98], [1.82, 5.46, 7.05], [1.82, 5.46, 9.53], [3.64, 3.64, 9.53], [-0.0, 3.64, 12.11], [1.82, 5.46, 12.11], [1.82, 5.46, 14.69], [-0.0, 3.64, 14.69], [-0.0, 3.64, 17.26], [1.82, 5.46, 17.26], [1.78, 5.44, 19.82], [3.62, 3.63, 19.8], [3.57, 3.59, 22.32], [1.58, 5.37, 22.35], [3.64, 7.28, 6.98], [1.82, 9.1, 7.05], [1.82, 9.1, 9.53], [3.64, 7.28, 9.53], [-0.0, 7.28, 12.11], [1.82, 9.1, 12.11], [1.82, 9.1, 14.69], [-0.0, 7.28, 14.69], [-0.0, 7.28, 17.26], [1.82, 9.1, 17.26], [1.82, 9.07, 19.88], [3.62, 7.28, 19.87], [3.56, 7.16, 22.45], [1.96, 9.05, 22.5], [3.64, 10.92, 6.98], [1.82, 12.74, 7.05], [1.82, 12.74, 9.53], [3.64, 10.92, 9.53], [-0.0, 10.92, 12.11], [1.82, 12.74, 12.11], [1.82, 12.74, 14.69], [-0.0, 10.92, 14.69], [-0.0, 10.92, 17.26], [1.82, 12.74, 17.26], [1.86, 12.76, 19.84], [0.02, 10.92, 19.96], [3.63, 10.89, 22.44], [1.98, 12.91, 22.49], [3.64, 14.56, 6.98], [1.82, 16.38, 7.05], [1.82, 16.39, 9.53], [3.64, 14.56, 9.53], [-0.0, 14.56, 12.11], [1.82, 16.38, 12.11], [1.82, 16.38, 14.69], [-0.0, 14.56, 14.69], [-0.0, 14.56, 17.26], [1.82, 16.38, 17.26], [1.85, 16.44, 19.81], [0.03, 14.56, 19.8], [0.15, 14.66, 22.27], [1.84, 16.48, 22.36], [0.64, 15.37, 41.02], [2.46, 14.37, 40.44], [2.47, 16.36, 38.84], [0.64, 15.3, 37.23], [2.46, 14.31, 36.69], [0.64, 15.28, 35.02], [2.46, 14.3, 34.46], [2.46, 16.3, 32.85], [0.64, 15.28, 31.25], [2.46, 14.29, 30.69], [0.67, 15.3, 29.07], [2.48, 14.32, 28.5], [2.68, 16.29, 26.88], [0.41, 14.91, 24.94], [2.22, 13.68, 24.54], [2.46, 12.33, 41.02], [0.64, 11.34, 40.44], [0.64, 13.32, 38.84], [2.46, 12.26, 37.23], [0.64, 11.28, 36.69], [2.46, 12.25, 35.02], [0.64, 11.26, 34.46], [0.64, 13.27, 32.85], [2.46, 12.24, 31.25], [0.64, 11.26, 30.69], [2.44, 12.24, 29.04], [0.62, 11.23, 28.55], [0.56, 13.32, 26.99], [2.42, 12.08, 25.7], [0.61, 11.21, 25.3], [0.64, 9.3, 41.02], [2.46, 8.3, 40.44], [2.47, 10.29, 38.84], [0.64, 9.23, 37.23], [2.46, 8.24, 36.69], [0.64, 9.22, 35.02], [2.46, 8.23, 34.46], [2.46, 10.24, 32.85], [0.64, 9.21, 31.25], [2.46, 8.22, 30.69], [0.63, 9.14, 29.08], [2.45, 8.2, 28.54], [2.44, 10.12, 27.12], [0.47, 9.24, 25.43], [2.25, 8.55, 24.63], [2.46, 6.27, 41.02], [0.64, 5.27, 40.44], [0.64, 7.25, 38.84], [2.46, 6.2, 37.23], [0.64, 5.21, 36.69], [2.46, 6.18, 35.02], [0.64, 5.2, 34.46], [0.64, 7.2, 32.85], [2.46, 6.18, 31.25], [0.64, 5.19, 30.69], [2.44, 6.15, 28.97], [0.63, 5.17, 28.41], [0.57, 7.19, 26.74], [2.68, 6.36, 25.09], [1.06, 5.24, 24.49], [0.64, 3.23, 41.02], [2.46, 2.23, 40.44], [2.47, 4.22, 38.84], [0.64, 3.16, 37.23], [2.46, 2.17, 36.69], [0.64, 3.15, 35.02], [2.46, 2.16, 34.46], [2.46, 4.17, 32.85], [0.64, 3.14, 31.25], [2.46, 2.16, 30.69], [0.67, 3.11, 28.94], [2.49, 2.16, 28.43], [2.63, 4.11, 26.75], [0.45, 3.17, 25.0], [2.11, 2.03, 24.45], [2.46, 0.2, 41.02], [0.64, 17.4, 40.44], [0.64, 1.19, 38.84], [2.46, 0.13, 37.23], [0.64, 17.34, 36.69], [2.46, 0.11, 35.02], [0.64, 17.33, 34.46], [0.64, 1.13, 32.85], [2.46, 0.11, 31.25], [0.64, 17.33, 30.69], [2.43, 0.15, 28.96], [0.62, 17.29, 28.42], [0.5, 0.96, 26.58], [2.32, 0.03, 25.21], [1.58, 16.55, 24.35]], "relaxed_positions_A": [[3.64, 0.0, 6.98], [1.82, 1.82, 7.05], [1.82, 1.82, 9.53], [3.64, 0.0, 9.53], [0.0, 0.0, 12.11], [1.82, 1.82, 12.11], [1.82, 1.82, 14.69], [0.0, 0.0, 14.69], [0.0, 0.0, 17.26], [1.82, 1.82, 17.26], [1.81, 1.8, 19.83], [0.01, 0.01, 19.83], [3.63, 0.1, 22.56], [1.87, 1.84, 22.35], [3.64, 3.64, 6.98], [1.82, 5.46, 7.05], [1.82, 5.46, 9.53], [3.64, 3.64, 9.53], [0.0, 3.64, 12.11], [1.82, 5.46, 12.11], [1.82, 5.46, 14.69], [0.0, 3.64, 14.69], [0.0, 3.64, 17.26], [1.82, 5.46, 17.26], [1.78, 5.44, 19.82], [3.62, 3.63, 19.78], [3.56, 3.61, 22.33], [1.58, 5.37, 22.32], [3.64, 7.28, 6.98], [1.82, 9.1, 7.05], [1.82, 9.1, 9.53], [3.64, 7.28, 9.53], [0.0, 7.28, 12.11], [1.82, 9.1, 12.11], [1.82, 9.1, 14.69], [0.0, 7.28, 14.69], [0.0, 7.28, 17.26], [1.82, 9.1, 17.26], [1.82, 9.07, 19.87], [3.62, 7.28, 19.85], [3.58, 7.18, 22.43], [1.94, 9.05, 22.45], [3.64, 10.92, 6.98], [1.82, 12.74, 7.05], [1.82, 12.74, 9.53], [3.64, 10.92, 9.53], [0.0, 10.92, 12.11], [1.82, 12.74, 12.11], [1.82, 12.74, 14.69], [0.0, 10.92, 14.69], [0.0, 10.92, 17.26], [1.82, 12.74, 17.26], [1.86, 12.76, 19.84], [0.02, 10.92, 19.93], [3.62, 10.88, 22.43], [1.97, 12.91, 22.46], [3.64, 14.56, 6.98], [1.82, 16.38, 7.05], [1.82, 16.39, 9.53], [3.64, 14.56, 9.53], [0.0, 14.56, 12.11], [1.82, 16.38, 12.11], [1.82, 16.38, 14.69], [0.0, 14.56, 14.69], [0.0, 14.56, 17.26], [1.82, 16.38, 17.26], [1.85, 16.45, 19.82], [0.04, 14.56, 19.78], [0.14, 14.66, 22.26], [1.86, 16.47, 22.34], [0.63, 15.36, 41.04], [2.46, 14.37, 40.46], [2.46, 16.35, 38.87], [0.63, 15.29, 37.25], [2.45, 14.31, 36.71], [0.63, 15.28, 35.04], [2.45, 14.29, 34.48], [2.45, 16.3, 32.88], [0.63, 15.27, 31.27], [2.45, 14.29, 30.72], [0.66, 15.3, 29.09], [2.47, 14.31, 28.5], [2.64, 16.3, 26.9], [0.4, 14.91, 24.91], [2.21, 13.67, 24.53], [2.45, 12.33, 41.04], [0.64, 11.33, 40.46], [0.64, 13.32, 38.87], [2.45, 12.26, 37.25], [0.63, 11.27, 36.71], [2.45, 12.25, 35.04], [0.63, 11.26, 34.48], [0.63, 13.27, 32.88], [2.45, 12.24, 31.27], [0.63, 11.25, 30.72], [2.43, 12.24, 29.06], [0.61, 11.23, 28.55], [0.55, 13.32, 26.99], [2.41, 12.06, 25.69], [0.61, 11.18, 25.3], [0.63, 9.3, 41.04], [2.46, 8.3, 40.46], [2.46, 10.28, 38.87], [0.63, 9.22, 37.25], [2.45, 8.24, 36.71], [0.63, 9.21, 35.04], [2.45, 8.23, 34.48], [2.45, 10.23, 32.88], [0.63, 9.21, 31.27], [2.45, 8.22, 30.72], [0.63, 9.14, 29.11], [2.45, 8.2, 28.55], [2.44, 10.11, 27.13], [0.47, 9.22, 25.44], [2.26, 8.5, 24.66], [2.45, 6.26, 41.04], [0.64, 5.26, 40.46], [0.64, 7.25, 38.87], [2.45, 6.19, 37.25], [0.63, 5.2, 36.71], [2.45, 6.18, 35.04], [0.63, 5.19, 34.48], [0.63, 7.2, 32.88], [2.45, 6.17, 31.27], [0.63, 5.18, 30.72], [2.43, 6.14, 28.99], [0.62, 5.17, 28.41], [0.56, 7.18, 26.77], [2.68, 6.34, 25.1], [1.02, 5.25, 24.51], [0.63, 3.23, 41.04], [2.46, 2.23, 40.46], [2.46, 4.22, 38.87], [0.63, 3.16, 37.25], [2.45, 2.17, 36.71], [0.63, 3.14, 35.04], [2.45, 2.16, 34.48], [2.45, 4.16, 32.88], [0.63, 3.14, 31.27], [2.45, 2.15, 30.72], [0.67, 3.1, 28.96], [2.48, 2.16, 28.43], [2.62, 4.1, 26.76], [0.43, 3.16, 24.99], [2.11, 2.04, 24.45], [2.45, 0.19, 41.04], [0.64, 17.4, 40.46], [0.64, 1.18, 38.87], [2.45, 0.12, 37.25], [0.63, 17.34, 36.71], [2.45, 0.11, 35.04], [0.63, 17.33, 34.48], [0.63, 1.13, 32.88], [2.45, 0.1, 31.27], [0.63, 17.32, 30.72], [2.43, 0.15, 28.97], [0.62, 17.29, 28.43], [0.49, 0.96, 26.57], [2.29, 0.03, 25.19], [1.63, 16.51, 24.34]], "largest_force_eV_per_A": 0.011}, "notes_on_the_results": {"warnings": ["The joined cell has rearranged, moving an atom of Mg in CaMg₂N₂ by 1.3 Å, and another search could end elsewhere."]}, "run_times": ["structure search with the learned potential PET-MAD and D3 (160 atoms): 265 s on 16 vCPUs (AMD EPYC).", "r²SCAN+rVV10 potentials and edges of a bulk crystal in our DFT code, 2 runs (2 to 5 atoms): 5 to 6 s each on 16 vCPUs (AMD EPYC, Intel Xeon).", "HSE06 band edges of a bulk crystal in our DFT code, 2 runs (2 to 5 atoms): 5 to 6 s each on 16 vCPUs (AMD EPYC, Intel Xeon).", "r²SCAN+rVV10 relaxation of a slab in our DFT code, 3 runs (70 to 160 atoms): 96 to 844 s each on 16 vCPUs (AMD EPYC).", "r²SCAN+rVV10 single point of a slab in our DFT code, 3 runs (70 to 160 atoms): 35 to 215 s each on 16 vCPUs (AMD EPYC)."]}